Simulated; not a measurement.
{"material": "Ima2 Ca₂Al₂O₅(010) on Pca2₁ HfO₂(110)", "family": "junctions of semiconductors and insulators", "design": {"substrate": "HfO2 Pca2_1", "film": "Ca2Al2O5", "fit": 1}, "method": "One abrupt interface between two stoichiometric slabs in vacuum, at 0 K, with the film strained to the substrate. Indices are on the axes of each space group's standard setting. Each crystal was relaxed beforehand in r²SCAN+rVV10 in VASP. The learned potential PET-MAD ranked its faces and endings, and with D3 chose the arrangement, and but for magnetic metals and some other magnets set the film's thinning and inner displacements and each slab's far face, which DFT holds as they are. r²SCAN+rVV10 in our DFT code (PAW, 480 eV, dipole correction) relaxed up to 6 Å on each side of the interface, and the same atoms of each slab alone, for up to three pairs of endings. The values are those of the pair with the highest work of separation less the cost of its two cuts, which is the potential's less what the bare slabs gain in DFT. Band edges are those of the unstrained bulk crystals in HSE06, plus any spin–orbit shift from r²SCAN in VASP, lined up by the atoms' potentials in each slab's middle, and followed to the interface along any field there.", "check_against_measurements": {"summary": "The valence offsets were compared with published measurements on 103 pairs, whatever face was measured, and the conduction offsets on 40, many of them derived from measured gaps. They were 0.91 and 0.93 eV off (root mean square). Half of the valence offsets were within 0.38 eV, but 19 missed by over 1 eV, and the worst by 3.9 eV. Sorted afterwards, those with a face that is said to be made neutral by a partly filled plane, or with a warning of a field, did no better than predicting no change, and those with a gap of over 6 eV were about 1.2 eV off. The work and the dipole are unchecked. About a fifth of the library was added after this comparison: most of its magnets, ordered alloys and semimetals, every crystal of over 24 atoms, and those with Pr, Nd or a noble gas.", "properties": {"valence offset": {"bar": "missed, with a mean error in a change of 0.92 eV, against a bar of 0.35 and 1.76 for predicting no change", "least_change_taken_as_resolved": "0.95 eV"}, "conduction offset": {"bar": "missed, with a mean error in a change of 0.70 eV, against a bar of 0.35 and 1.42 for predicting no change", "least_change_taken_as_resolved": "0.95 eV"}}}, "known_limit": "Our DFT code often warns that a k-mesh, which is shifted off Γ, lacks the crystal's symmetry. For 107 bulk crystals with that warning, the HSE06 gaps were within 0.1 eV of VASP's. Its effect on the slabs is untested.", "warnings": ["Nothing tests how far the two crystals would react in time, or whether this interface could be grown. Other faces, endings or oxygen contents can give very different values."], "caution": "Some of these results are doubtful; see the notes after them.", "substrate": {"formula": "HfO2", "space_group": "Pca2_1", "lattice_lengths_A": [5.223, 5.015, 5.037], "face": "(110)", "cells_in_the_ending": 1, "outer_planes_before_relaxing": "HfO₃, Hf at 0.4 Å, O at 0.9 Å, O at 1.3 Å", "on_the_relaxed_bare_face": "each element's outermost atom lies at a depth of 0.0 Å for O and 0.4 Å for Hf", "hse06_gap_eV": 6.04, "r2scan_rvv10_gap_without_spin_orbit_coupling_eV": 4.95, "spin_orbit_coupling_included": true, "bare_ionisation_energy_eV": 7.11, "bare_electron_affinity_eV": 1.07}, "film": {"formula": "Ca2Al2O5", "space_group": "Ima2", "lattice_lengths_A": [14.377, 5.391, 5.214], "face": "(010)", "cells_in_the_ending": 1, "outer_planes_before_relaxing": "O₂, O at 0.6 Å, Ca₂AlO₂ at 1.1 Å, Ca₂Al₂O₂ at 1.5 Å (the cut goes through a plane of O₄, and leaves it partly filled, with O₂)", "on_the_relaxed_bare_face": "each element's outermost atom lies at a depth of 0.0 Å for O, 0.7 Å for Ca and 0.8 Å for Al", "note": "The lattice lengths are the unstrained crystal's, and the bare levels the strained film's.", "hse06_gap_eV": 5.29, "r2scan_rvv10_gap_without_spin_orbit_coupling_eV": 4.25, "spin_orbit_coupling_included": false, "bare_ionisation_energy_eV": 7.09, "bare_electron_affinity_eV": 1.8}, "fit": "1 cell of Ca₂Al₂O₅(010) on 2 of HfO₂(110), with [001] along [001], in 72.9 Å² and 246 atoms; the film is strained by +0.7% and −3.4% in the plane and +0.5% along its normal", "values": {"valence_offset_eV": 0.59, "conduction_offset_eV": -0.16, "work_of_separation_J_per_m2": 2.36, "shortest_distance_across_A": 1.8, "interface_dipole_eV": 0.57, "alignment": "straddling (type I), with the lower conduction edge in Ca₂Al₂O₅ and the higher valence edge in Ca₂Al₂O₅"}, "standard_errors": {}, "definitions": {"valence_offset_eV": "The film's valence edge less the substrate's.", "conduction_offset_eV": "The film's conduction edge less the substrate's.", "work_of_separation_J_per_m2": "The energy to part the interface into two relaxed slabs, with the film still strained.", "shortest_distance_across_A": "The shortest distance between an atom of the substrate and one of the film.", "interface_dipole_eV": "How far joining raises the film's levels against the substrate's, from where a common vacuum level puts them."}, "search": ["the learned potential PET-MAD, with D3's dispersion, relaxed 32 placings of 2 pairs of endings, and has a work of separation of 2.43 J/m² for this one", "HfO₂ ends, before relaxing and in one cell of its face, in HfO₃, Hf at 0.4 Å, O at 0.9 Å, O at 1.3 Å", "Ca₂Al₂O₅ ends, before relaxing and in one cell of its face, in O₂, O at 0.6 Å, Ca₂AlO₂ at 1.1 Å, Ca₂Al₂O₂ at 1.5 Å (the cut goes through a plane of O₄, and leaves it partly filled, with O₂)"], "other_endings": ["in the same DFT with HfO₂ ending in O, Hf₂O at 0.6 Å, O₂ at 0.9 Å, HfO₃ at 2.4 Å, which ranks 0.13 J/m² behind: valence offset +1.29 eV, conduction offset +0.53 eV, dipole +1.12 eV and work of separation 2.36 J/m², with a bare ionisation energy of 7.26 eV for HfO₂ and Al–O nearest across (its joined cell's furthest atom, of O, moved 1.89 Å; less sure, for a rearranged joined cell and the start of a reaction or of mixing)"], "bonding": "shortest distance across 1.80 Å (Al–O, the film's atom first); contacts within 1.17 times their covalent radii and 0.7 Å of both atoms' shortest: Al–O 1.4 per nm² at 1.80 Å, O–Hf 4.1 per nm² at 2.01–2.08 Å, Ca–O 5.5 per nm² at 2.29–2.50 Å", "structure": {"cell_A": [[5.037, 0.0, 0.0], [0.0, 14.481, 0.0], [0.0, 0.0, 50.4]], "symbols": "O O O Hf Hf O O Hf Hf O O O O O O Hf Hf O O Hf Hf O O O O O O Hf Hf O O Hf Hf O O O O O O Hf Hf O O Hf Hf O O O O O O Hf Hf O O Hf Hf O O O O O O Hf Hf O O Hf Hf O O O O O O Hf Hf O O Hf Hf O O O O O O Hf Hf O O Hf Hf O O O O O O Hf Hf O O Hf Hf O O O O O O Hf Hf O O Hf Hf O O O O O O Al O O Ca Ca Al Al Ca Ca O O Al O O O O O O Al O O Ca Ca Al Al Ca Ca O O Al O O O O O O Al O O Ca Ca Al Al Ca Ca O O Al O O O O O O Al O O Ca Ca Al Al Ca Ca O O Al O O O O O O Al O O Ca Ca Al Al Ca Ca O O Al O O O O O O Al O O Ca Ca Al Al Ca Ca O O Al O O O O O O Al O O Ca Ca Al Al Ca Ca O O Al O O O", "substrate_atoms": 120, "positions_from_the_learned_potential_A": [[1.21, 3.31, 6.8], [3.4, 0.47, 6.84], [3.82, 3.24, 6.98], [0.03, 4.9, 7.25], [4.98, 1.58, 7.28], [0.85, 6.81, 7.33], [3.27, 5.32, 8.14], [2.53, 3.36, 8.56], [2.54, 7.16, 8.58], [1.27, 1.67, 8.91], [0.75, 4.51, 9.01], [3.82, 1.63, 9.02], [1.26, 6.79, 10.38], [3.22, 3.94, 10.43], [3.78, 6.7, 10.52], [0.02, 1.24, 10.69], [5.02, 5.04, 10.84], [0.7, 3.07, 11.29], [3.21, 1.58, 11.73], [2.52, 6.87, 12.24], [2.52, 3.38, 12.37], [1.26, 5.2, 12.51], [0.69, 0.69, 12.59], [3.78, 5.09, 12.62], [1.26, 3.04, 14.03], [3.21, 0.19, 14.06], [3.78, 2.92, 14.14], [0.0, 4.74, 14.29], [0.0, 1.25, 14.41], [0.69, 6.54, 14.92], [3.21, 5.05, 15.35], [2.52, 3.11, 15.86], [2.52, 6.85, 15.99], [1.26, 1.43, 16.13], [0.69, 4.16, 16.21], [3.78, 1.32, 16.24], [1.26, 6.51, 17.65], [3.21, 3.67, 17.68], [3.78, 6.39, 17.76], [0.0, 0.98, 17.9], [0.0, 4.72, 18.03], [0.69, 2.78, 18.5], [3.22, 1.28, 18.98], [2.52, 6.58, 19.45], [2.5, 3.1, 19.55], [1.24, 4.92, 19.75], [0.7, 0.4, 19.86], [3.76, 4.78, 19.87], [1.18, 2.77, 21.2], [3.36, 7.0, 21.27], [3.69, 2.67, 21.32], [4.96, 4.46, 21.61], [4.94, 0.97, 21.66], [0.72, 6.21, 22.21], [3.28, 4.69, 22.98], [2.31, 2.77, 22.92], [2.52, 6.69, 23.11], [1.2, 1.09, 23.19], [0.64, 3.78, 23.44], [3.65, 1.24, 23.51], [1.21, 10.55, 6.8], [3.4, 7.71, 6.84], [3.82, 10.48, 6.98], [0.03, 12.14, 7.25], [4.98, 8.82, 7.28], [0.85, 14.05, 7.33], [3.27, 12.56, 8.14], [2.53, 10.6, 8.56], [2.54, 14.4, 8.58], [1.27, 8.91, 8.91], [0.75, 11.75, 9.01], [3.82, 8.87, 9.02], [1.26, 14.03, 10.38], [3.22, 11.18, 10.43], [3.78, 13.94, 10.52], [0.02, 8.48, 10.69], [5.02, 12.28, 10.84], [0.7, 10.31, 11.29], [3.21, 8.82, 11.73], [2.52, 14.11, 12.24], [2.52, 10.62, 12.37], [1.26, 12.44, 12.51], [0.69, 7.93, 12.59], [3.78, 12.33, 12.62], [1.26, 10.28, 14.03], [3.21, 7.43, 14.06], [3.78, 10.16, 14.14], [0.0, 11.99, 14.29], [0.0, 8.49, 14.41], [0.69, 13.79, 14.92], [3.21, 12.29, 15.35], [2.52, 10.35, 15.86], [2.52, 14.09, 15.99], [1.26, 8.67, 16.13], [0.69, 11.4, 16.21], [3.78, 8.56, 16.24], [1.26, 13.75, 17.65], [3.21, 10.91, 17.68], [3.78, 13.63, 17.76], [0.0, 8.22, 17.9], [0.0, 11.96, 18.03], [0.71, 10.02, 18.53], [3.24, 8.52, 18.99], [2.51, 13.81, 19.46], [2.52, 10.33, 19.61], [1.26, 12.16, 19.75], [0.77, 7.68, 19.85], [3.8, 12.03, 19.9], [1.3, 10.08, 21.32], [3.24, 14.34, 21.3], [3.82, 9.86, 21.34], [5.03, 11.67, 21.6], [0.04, 8.23, 21.69], [0.66, 13.44, 22.25], [3.29, 12.0, 22.73], [2.63, 10.02, 23.1], [2.46, 13.89, 23.15], [1.38, 8.37, 23.21], [0.81, 10.95, 23.73], [3.85, 8.28, 23.45], [2.8, 6.44, 43.59], [2.8, 13.8, 43.6], [3.38, 2.88, 43.28], [1.74, 2.87, 42.82], [1.22, 11.71, 42.83], [1.22, 8.54, 42.82], [3.95, 12.15, 42.76], [3.94, 8.09, 42.75], [1.56, 13.53, 42.4], [1.56, 6.72, 42.4], [3.93, 0.91, 42.48], [3.93, 4.85, 42.49], [1.2, 1.33, 42.29], [1.2, 4.41, 42.28], [1.58, 10.12, 42.16], [3.35, 10.12, 41.85], [2.61, 6.73, 40.99], [2.61, 13.51, 40.99], [0.08, 13.59, 41.31], [0.08, 6.65, 41.32], [0.87, 10.12, 40.54], [4.15, 10.12, 40.24], [3.83, 4.46, 40.12], [3.83, 1.3, 40.12], [1.41, 4.94, 39.99], [1.41, 0.82, 39.98], [3.92, 6.49, 39.8], [3.92, 13.75, 39.8], [1.41, 8.11, 39.62], [1.41, 12.14, 39.62], [3.87, 8.57, 39.49], [3.87, 11.67, 39.49], [4.16, 2.88, 39.43], [0.88, 2.88, 39.1], [0.18, 13.88, 38.51], [0.18, 6.36, 38.51], [2.7, 6.35, 38.39], [2.7, 13.89, 38.39], [3.41, 2.88, 37.81], [1.66, 2.88, 37.5], [1.34, 11.7, 37.39], [1.34, 8.55, 37.39], [3.95, 12.19, 37.24], [3.95, 8.06, 37.23], [1.41, 13.74, 37.1], [1.41, 6.5, 37.1], [3.95, 0.82, 36.97], [3.95, 4.95, 36.97], [1.34, 1.3, 36.81], [1.34, 4.46, 36.81], [1.66, 10.12, 36.7], [3.41, 10.12, 36.39], [2.67, 6.64, 35.76], [2.67, 13.6, 35.76], [0.15, 13.6, 35.73], [0.15, 6.64, 35.74], [0.89, 10.12, 35.1], [4.18, 10.12, 34.79], [3.86, 4.46, 34.68], [3.86, 1.31, 34.68], [1.43, 4.95, 34.53], [1.43, 0.82, 34.53], [3.92, 6.5, 34.39], [3.92, 13.74, 34.39], [1.43, 8.06, 34.26], [1.43, 12.19, 34.26], [3.86, 8.54, 34.1], [3.86, 11.7, 34.1], [4.18, 2.88, 33.99], [0.89, 2.88, 33.68], [0.15, 13.88, 33.05], [0.15, 6.36, 33.05], [2.67, 6.36, 33.03], [2.67, 13.88, 33.03], [3.41, 2.88, 32.4], [1.66, 2.88, 32.09], [1.34, 11.7, 31.97], [1.34, 8.55, 31.97], [3.95, 12.19, 31.82], [3.95, 8.06, 31.82], [1.41, 13.74, 31.68], [1.41, 6.5, 31.68], [3.95, 0.82, 31.55], [3.95, 4.95, 31.55], [1.34, 1.3, 31.4], [1.34, 4.46, 31.39], [1.66, 10.12, 31.28], [3.41, 10.12, 30.97], [2.72, 6.6, 30.46], [2.71, 13.62, 30.39], [0.18, 13.6, 30.28], [0.21, 6.69, 30.17], [0.86, 10.09, 29.69], [4.15, 10.07, 29.35], [3.96, 4.44, 29.26], [3.88, 1.38, 29.3], [1.43, 4.91, 29.21], [1.45, 0.83, 29.18], [3.82, 6.64, 29.04], [3.94, 13.87, 28.98], [1.28, 8.24, 28.35], [1.4, 12.15, 28.79], [3.8, 8.5, 28.63], [3.82, 11.62, 28.62], [4.28, 2.9, 28.49], [1.03, 2.87, 28.3], [0.07, 14.07, 27.54], [0.11, 6.48, 26.83], [2.56, 6.33, 27.83], [2.63, 13.87, 27.81], [3.62, 2.86, 26.83], [1.84, 2.77, 26.73], [1.13, 12.14, 26.35], [0.71, 9.45, 26.53], [3.85, 12.06, 26.4], [4.0, 8.28, 25.86], [1.55, 13.93, 26.46], [1.7, 5.94, 26.39], [4.14, 0.94, 25.71], [4.35, 4.65, 25.2], [1.45, 1.24, 26.03], [1.47, 4.26, 25.97], [1.29, 10.65, 25.44], [3.0, 10.3, 25.13], [2.73, 6.45, 25.1], [2.81, 13.66, 25.12]], "relaxed_positions_A": [[1.21, 3.31, 6.8], [3.4, 0.47, 6.84], [3.82, 3.24, 6.98], [0.03, 4.9, 7.25], [4.98, 1.58, 7.28], [0.85, 6.81, 7.33], [3.27, 5.32, 8.14], [2.53, 3.36, 8.56], [2.54, 7.16, 8.58], [1.27, 1.67, 8.91], [0.75, 4.51, 9.01], [3.82, 1.63, 9.02], [1.26, 6.79, 10.38], [3.22, 3.94, 10.43], [3.78, 6.7, 10.52], [0.02, 1.24, 10.69], [5.02, 5.04, 10.84], [0.7, 3.07, 11.29], [3.21, 1.58, 11.73], [2.52, 6.87, 12.24], [2.52, 3.38, 12.37], [1.26, 5.2, 12.51], [0.69, 0.69, 12.59], [3.78, 5.09, 12.62], [1.26, 3.04, 14.03], [3.21, 0.19, 14.06], [3.78, 2.92, 14.14], [0.0, 4.74, 14.29], [0.0, 1.25, 14.41], [0.69, 6.54, 14.92], [3.21, 5.05, 15.35], [2.52, 3.11, 15.86], [2.52, 6.85, 15.99], [1.26, 1.43, 16.13], [0.69, 4.16, 16.21], [3.78, 1.32, 16.24], [1.26, 6.51, 17.65], [3.21, 3.67, 17.68], [3.78, 6.39, 17.76], [0.0, 0.98, 17.9], [0.0, 4.72, 18.03], [0.68, 2.78, 18.51], [3.21, 1.28, 18.96], [2.52, 6.57, 19.46], [2.5, 3.1, 19.55], [1.24, 4.92, 19.74], [0.7, 0.4, 19.85], [3.75, 4.77, 19.86], [1.18, 2.78, 21.2], [3.35, 7.0, 21.26], [3.69, 2.65, 21.31], [4.96, 4.46, 21.61], [4.94, 0.97, 21.65], [0.72, 6.21, 22.22], [3.27, 4.69, 22.96], [2.31, 2.76, 22.92], [2.52, 6.69, 23.1], [1.21, 1.08, 23.18], [0.62, 3.77, 23.43], [3.65, 1.21, 23.5], [1.21, 10.55, 6.8], [3.4, 7.71, 6.84], [3.82, 10.48, 6.98], [0.03, 12.14, 7.25], [4.98, 8.82, 7.28], [0.85, 14.05, 7.33], [3.27, 12.56, 8.14], [2.53, 10.6, 8.56], [2.54, 14.4, 8.58], [1.27, 8.91, 8.91], [0.75, 11.75, 9.01], [3.82, 8.87, 9.02], [1.26, 14.03, 10.38], [3.22, 11.18, 10.43], [3.78, 13.94, 10.52], [0.02, 8.48, 10.69], [5.02, 12.28, 10.84], [0.7, 10.31, 11.29], [3.21, 8.82, 11.73], [2.52, 14.11, 12.24], [2.52, 10.62, 12.37], [1.26, 12.44, 12.51], [0.69, 7.93, 12.59], [3.78, 12.33, 12.62], [1.26, 10.28, 14.03], [3.21, 7.43, 14.06], [3.78, 10.16, 14.14], [0.0, 11.99, 14.29], [0.0, 8.49, 14.41], [0.69, 13.79, 14.92], [3.21, 12.29, 15.35], [2.52, 10.35, 15.86], [2.52, 14.09, 15.99], [1.26, 8.67, 16.13], [0.69, 11.4, 16.21], [3.78, 8.56, 16.24], [1.26, 13.75, 17.65], [3.21, 10.91, 17.68], [3.78, 13.63, 17.76], [0.0, 8.22, 17.9], [0.0, 11.96, 18.03], [0.7, 10.02, 18.53], [3.23, 8.52, 18.97], [2.51, 13.81, 19.46], [2.53, 10.33, 19.61], [1.26, 12.16, 19.75], [0.75, 7.66, 19.84], [3.8, 12.03, 19.9], [1.3, 10.06, 21.31], [3.23, 14.34, 21.29], [3.82, 9.85, 21.33], [5.03, 11.67, 21.61], [0.04, 8.22, 21.69], [0.65, 13.44, 22.25], [3.27, 12.0, 22.69], [2.63, 10.01, 23.09], [2.46, 13.88, 23.14], [1.38, 8.37, 23.2], [0.79, 10.95, 23.7], [3.86, 8.28, 23.44], [2.77, 6.43, 43.61], [2.78, 13.79, 43.61], [3.35, 2.87, 43.3], [1.72, 2.86, 42.84], [1.2, 11.7, 42.84], [1.2, 8.53, 42.84], [3.92, 12.14, 42.78], [3.92, 8.08, 42.76], [1.53, 13.52, 42.42], [1.53, 6.71, 42.41], [3.9, 0.9, 42.5], [3.9, 4.84, 42.5], [1.18, 1.32, 42.31], [1.17, 4.4, 42.3], [1.56, 10.11, 42.17], [3.33, 10.11, 41.86], [2.58, 6.72, 41.0], [2.58, 13.5, 41.0], [0.06, 13.58, 41.33], [0.06, 6.64, 41.33], [0.84, 10.11, 40.56], [4.12, 10.11, 40.25], [3.8, 4.45, 40.14], [3.8, 1.29, 40.14], [1.38, 4.93, 40.0], [1.39, 0.81, 40.0], [3.89, 6.48, 39.82], [3.89, 13.73, 39.82], [1.39, 8.09, 39.64], [1.39, 12.13, 39.64], [3.85, 8.56, 39.51], [3.85, 11.66, 39.5], [4.13, 2.87, 39.44], [0.85, 2.87, 39.12], [0.15, 13.87, 38.53], [0.15, 6.35, 38.53], [2.67, 6.34, 38.41], [2.67, 13.88, 38.41], [3.38, 2.87, 37.83], [1.63, 2.87, 37.52], [1.31, 11.68, 37.41], [1.31, 8.53, 37.4], [3.92, 12.17, 37.25], [3.92, 8.04, 37.25], [1.38, 13.73, 37.12], [1.38, 6.49, 37.12], [3.92, 0.8, 36.98], [3.92, 4.93, 36.98], [1.31, 1.29, 36.83], [1.31, 4.44, 36.83], [1.63, 10.11, 36.72], [3.38, 10.11, 36.4], [2.65, 6.63, 35.77], [2.65, 13.59, 35.77], [0.13, 13.59, 35.75], [0.13, 6.63, 35.75], [0.86, 10.11, 35.12], [4.15, 10.11, 34.81], [3.83, 4.44, 34.7], [3.83, 1.29, 34.7], [1.41, 4.93, 34.54], [1.41, 0.8, 34.54], [3.9, 6.49, 34.41], [3.9, 13.73, 34.41], [1.41, 8.05, 34.27], [1.41, 12.17, 34.27], [3.83, 8.53, 34.12], [3.83, 11.68, 34.12], [4.15, 2.87, 34.01], [0.86, 2.87, 33.7], [0.13, 13.87, 33.06], [0.13, 6.35, 33.07], [2.65, 6.35, 33.04], [2.65, 13.87, 33.04], [3.38, 2.87, 32.41], [1.63, 2.87, 32.1], [1.31, 11.68, 31.99], [1.31, 8.53, 31.99], [3.92, 12.17, 31.83], [3.92, 8.04, 31.83], [1.38, 13.73, 31.7], [1.38, 6.49, 31.7], [3.92, 0.8, 31.56], [3.92, 4.93, 31.57], [1.31, 1.29, 31.41], [1.31, 4.44, 31.41], [1.63, 10.11, 31.3], [3.38, 10.11, 30.99], [2.7, 6.59, 30.47], [2.69, 13.61, 30.4], [0.16, 13.59, 30.28], [0.19, 6.68, 30.16], [0.84, 10.08, 29.7], [4.12, 10.05, 29.37], [3.94, 4.44, 29.25], [3.86, 1.38, 29.3], [1.41, 4.9, 29.23], [1.42, 0.83, 29.2], [3.78, 6.62, 29.06], [3.92, 13.88, 28.99], [1.25, 8.23, 28.34], [1.37, 12.14, 28.81], [3.78, 8.48, 28.63], [3.78, 11.59, 28.63], [4.26, 2.9, 28.49], [1.02, 2.86, 28.3], [0.05, 14.06, 27.55], [0.11, 6.47, 26.75], [2.53, 6.32, 27.83], [2.61, 13.86, 27.81], [3.61, 2.85, 26.83], [1.82, 2.76, 26.73], [1.1, 12.14, 26.34], [0.69, 9.46, 26.52], [3.83, 12.05, 26.43], [3.99, 8.28, 25.86], [1.53, 13.92, 26.47], [1.7, 5.92, 26.38], [4.12, 0.92, 25.73], [4.35, 4.65, 25.21], [1.43, 1.23, 26.02], [1.48, 4.24, 25.95], [1.26, 10.66, 25.42], [2.97, 10.31, 25.11], [2.73, 6.45, 25.09], [2.79, 13.64, 25.11]], "largest_force_eV_per_A": 0.017}, "notes_on_the_results": {"warnings": ["Ca₂Al₂O₅'s bare levels, and so the dipole, are those of its partly filled plane, and may be far from a real surface's. So may the line-up, where the crystals hardly bond."]}, "run_times": ["structure search with the learned potential PET-MAD and D3 (246 atoms): 924 s on 16 vCPUs (AMD EPYC).", "r²SCAN+rVV10 potentials and edges of a bulk crystal in our DFT code, 2 runs (12 to 18 atoms): 8 to 10 s each on 16 vCPUs (AMD EPYC, Intel Xeon).", "HSE06 band edges of a bulk crystal in our DFT code, 2 runs (12 to 18 atoms): 11 to 14 s each on 16 vCPUs (AMD EPYC).", "r²SCAN+rVV10 relaxation of a slab in our DFT code, 5 runs (120 to 246 atoms): 88 to 2,078 s each on 16 vCPUs (AMD EPYC, Intel Xeon).", "r²SCAN+rVV10 single point of a slab in our DFT code, 5 runs (120 to 246 atoms): 78 to 394 s each on 16 vCPUs (AMD EPYC, Intel Xeon)."]}